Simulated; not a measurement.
{"property": "ideal tensile strength", "host": "RuGa", "host_structure": "B2", "load": "tension along [1 1 0]", "series": ["Ideal strengths of B2 RuGa", "The ideal strength of B2 crystals in tension along [1 1 0]"], "definition": "The crystal is stretched along [1 1 0], which is z, with its atoms and the other five stresses relaxed. The x axis is along [0 0 1]. The ideal strength is the first peak of the true stress against the engineering strain, along a path that keeps the cell's periodicity and the symmetry that the load leaves. It is an upper bound for a crystal with no defects, and real ones usually fail far below it.", "method": "r²SCAN, PBEsol and RPBE each relaxed the crystal and followed its own path, in VASP 6.6.1 (a patched build), in a cell of 2 atoms with 5,488 k-points and Methfessel–Paxton smearing of 0.2 eV. All values are from plane waves to 600 eV and the PAW datasets Ru_sv_GW and Ga_h. Stresses were corrected for the basis's Pulay stress. An optimiser of ours relaxed whatever the load's symmetry leaves free, until what was left should change the stress by about 1% or 0.02 GPa, though a point, even the peak, can be some 6% high where the crystal is about to give way. The highest point was then nudged, within that symmetry, and relaxed again more tightly. A fall of under 2% or 0.12 GPa isn't counted as a peak. The peak is the highest calculated point, so its strain can be off by half a step, and its stress can be about 2% low. The runs had no spin. r²SCAN's path was tested near its highest stress, and further back if it was unstable there. The test took the phonons by finite displacements (Phonopy), at the 16 wavevectors of a supercell of 32 atoms with 125 k-points, and long waves in every direction from the elastic constants under that stress. It misses instabilities at other wavevectors, and any that has healed by that strain. Wavevectors are in the conventional cell's reciprocal vectors. A long wave's stiffness isn't given where a phonon at Γ is imaginary. There is no spin–orbit coupling, zero-point motion or temperature.", "known_errors": "On the cases calculated so far, the main method missed its check against published measurements, most of them taken from abstracts or at second hand: the limit in tension should be at least the strength of the best whiskers, nanowires and sheets, and was 2.4 times that at the median of 31 axes. But it was over 10% below in 5, mostly fcc metals along [1 1 0], whose measurements are themselves doubtful. Over all, the order was right in 84% of the pairs whose measurements differ by over 30%. In a sample of cases, a finer k-mesh with less smearing moved most peaks by under 1%, but several metals' by up to 7%. Where a curve pauses, the mesh can also decide whether that pause counts as the first peak, and so change the value severalfold. Single points in a second code, our DFT code, on the same structures gave most peak stresses within 2%, and all over 1 GPa within 6%. A metal's first slope is less certain than its peak. ", "doubts": ["Some of these results are doubtful; see the notes after them."], "peak_stress_GPa": {"r2SCAN": 27.8, "PBEsol": 28.9, "RPBE": 22.9}, "agreement": "The methods span 6 GPa, or 23% of their mean size.", "strain_at_the_peak_percent": {"r2SCAN": 20.0, "PBEsol": 27.5, "RPBE": 25.0}, "how_the_path_ends": {"r2SCAN, PBEsol and RPBE": "The stress passes through a smooth peak."}, "earlier_instability": "In r²SCAN the path becomes unstable at about 5.1% strain and 12.4 GPa, which is 44% of its highest stress, by a soft phonon at q = (0, 0, 0.5). Beyond that the crystal would leave this path. It may fail there, or turn into a less symmetric form that carries more, which wasn't followed.", "peak_stress_over_modulus_under_this_load_r2SCAN": 0.101, "unstrained_crystal": {"space_group": "Pm-3m (221)", "conventional_cell_to_which_the_indices_refer": {"r2SCAN": {"a_ang": 2.999}, "PBEsol": {"a_ang": 2.991}, "RPBE": {"a_ang": 3.048}}, "modulus_under_this_load_from_the_elastic_constants_r2SCAN_GPa": 276, "the_same_from_a_parabola_through_the_path's_first_three_points_r2SCAN_GPa": 274, "structure_r2SCAN": {"cell_ang": [[0.0, 2.12, 2.12], [0.0, -2.12, 2.12], [2.999, 0.0, 0.0]], "atoms_ang": ["Ru 0.000 0.000 0.000", "Ga 1.499 0.000 2.120"]}}, "path_r2SCAN": {"columns": ["strain_percent", "stress_GPa", "energy_meV_per_atom", "volume_change_percent", "strain_along_x_percent", "strain_along_y_percent", "the_Ru–Ga_bond_that_stretches_most_ang"], "rows": ["0.0 | 0.0 | 0.0 | 0.0 | 0.0 | 0.0 | 2.597", "1.0 | 2.69 | 1.1 | 0.4 | -0.5 | -0.1 | 2.61", "2.5 | 6.49 | 6.9 | 1.1 | -1.1 | -0.3 | 2.631", "5.0 | 12.2 | 26.2 | 2.3 | -2.0 | -0.6 | 2.668", "7.5 | 17.1 | 56.1 | 3.7 | -2.6 | -0.9 | 2.707", "10.0 | 21.3 | 94.9 | 5.2 | -3.0 | -1.5 | 2.749", "12.5 | 24.5 | 140.6 | 6.8 | -3.1 | -2.0 | 2.793", "15.0 | 26.5 | 191.5 | 8.5 | -3.0 | -2.7 | 2.839", "17.5 | 27.7 | 245.2 | 10.2 | -3.0 | -3.3 | 2.885", "20.0 | 27.8 | 299.9 | 12.0 | -2.9 | -3.8 | 2.931", "22.5 | 27.5 | 354.3 | 13.8 | -2.7 | -4.5 | 2.979", "25.0 | 27.5 | 407.9 | 15.8 | -2.5 | -5.0 | 3.027", "27.5 | 27.4 | 461.3 | 17.8 | -2.4 | -5.4 | 3.074", "30.0 | 26.9 | 513.9 | 19.6 | -2.4 | -5.7 | 3.121"]}, "tests_of_stability_r2SCAN": {"columns": ["strain_percent", "lowest_phonon", "stiffness_of_the_softest_long_wave_GPa"], "rows": ["5.0 | 0.46 THz at q = (0, 0, 0.5) | 62.7", "7.5 | 2.41i THz at q = (0, 0, 0.5) | 52.9", "10.0 | 3.26i THz at q = (0, 0, 0.5) | 32.7", "17.5 | 5.79i THz at q = (0.5, 0.5, 0.5) | –"]}, "path_PBEsol_strain_percent_and_stress_GPa": "0.0 0.01; 1.0 2.74; 2.5 6.6; 5.0 12.3; 7.5 17.1; 10.0 21.1; 12.5 24.2; 15.0 26.5; 17.5 27.9; 20.0 28.4; 22.5 28.6; 25.0 28.9; 27.5 28.9; 30.0 28.7; 32.5 28.3", "path_RPBE_strain_percent_and_stress_GPa": "0.0 0.02; 1.0 2.3; 2.5 5.55; 5.0 10.3; 7.5 14.2; 10.0 17.3; 12.5 19.8; 15.0 21.4; 17.5 22.3; 20.0 22.6; 22.5 22.8; 25.0 22.9; 27.5 22.9; 30.0 22.7; 32.5 22.4", "at_the_highest_stress_r2SCAN": {"space_group": "Cmmm (65)", "stresses_xx_yy_zz_yz_xz_xy_GPa_tension_positive": [0.0, 0.0, 27.8, 0.0, 0.0, 0.0], "bonds_in_the_cell_with_their_lengths_unstrained_and_here_ang": ["4 Ru–Ga: 2.60 to 2.93", "2 Ru–Ru: 3.00 to 3.26", "2 Ga–Ga: 3.00 to 3.26", "1 Ru–Ru: 3.00 to 2.91", "1 Ga–Ga: 3.00 to 2.91", "4 Ru–Ga: 2.60 to 2.51"], "structure": {"cell_ang": [[0.0, 2.039, 2.545], [0.0, -2.039, 2.545], [2.911, 0.0, 0.0]], "atoms_ang": ["Ru 0.000 0.000 0.000", "Ga 1.455 0.000 2.545"]}}, "notes_on_the_results": {"doubts": ["At the highest stress, r²SCAN has a state with moments of up to 0.48 μB that is 12.9 meV an atom lower. On the same structure its stress is about 26.2 GPa, against 27.8 without spin."]}, "run_times": ["r²SCAN relaxation of the crystal, in VASP (2 atoms): 328 s on 16 vCPUs (AMD EPYC).", "r²SCAN relaxations along the path, in VASP (2 atoms): 1,338 s on 16 vCPUs (Intel Xeon).", "r²SCAN single point at the peak, and a trial of moments, in VASP (2 atoms): 344 s on 16 vCPUs (AMD EPYC).", "r²SCAN phonons and stiffness of the unstrained crystal, in VASP (32 atoms): 2,862 s on 32 vCPUs (AMD EPYC).", "r²SCAN phonons and stiffness of the strained crystal, in VASP, 4 runs (32 atoms): 7,141 to 10,429 s each on 32 vCPUs (AMD EPYC, Intel Xeon).", "PBEsol relaxation of the crystal, in VASP (2 atoms): 34 s on 16 vCPUs (AMD EPYC).", "PBEsol relaxations along the path, in VASP (2 atoms): 573 s on 16 vCPUs (AMD EPYC).", "RPBE relaxation of the crystal, in VASP (2 atoms): 28 s on 16 vCPUs (AMD EPYC).", "RPBE relaxations along the path, in VASP (2 atoms): 521 s on 16 vCPUs (Intel Xeon)."]}